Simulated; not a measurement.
{"formula": "Ag3Te2", "space_group": "P4mm", "property": "electric field gradients and quadrupole couplings", "method": {"name": "r²SCAN+rVV10", "program": "dft", "known_error": "In our tests on 74 crystals, 83 quadrupole couplings of various elements lay typically 10% from the measured ones, and within 25% four times in five, though small ones can be far off."}, "notes": ["The gradients are for atoms at rest. Vzz is the tensor's principal value of largest size. A site's number counts its element's sites in the structure's order.", "Spin–orbit coupling is left out, which can move the gradients at and beside Te. In our tests it moved some heavy elements' by next to nothing, and Bi's in Bi₂Se₃ by over half."], "caution": "Some of these results are doubtful; see the notes after them.", "values": {"sites": {"Ag1": {"Vzz_1e21_V_per_m2": -1.05, "asymmetry": 0.0, "Vzz_axis": "along c (towards a neighbouring Te)"}, "Ag2": {"Vzz_1e21_V_per_m2": 1.37, "asymmetry": 0.33, "Vzz_axis": "at right angles to c"}, "Te1": {"Vzz_1e21_V_per_m2": 12.8, "asymmetry": 0.0}, "Te2": {"Vzz_1e21_V_per_m2": -19.7, "asymmetry": 0.0}}}, "structure": {"cell": {"a": 4.293, "c": 6.618}, "sites": [["Ag", "1a", 0, 0, 0], ["Ag", "2c", 0.5, 0, 0.3033], ["Te", "1a", 0, 0, 0.5741], ["Te", "1b", 0.5, 0.5, -0.0081]], "relaxed_in": "r²SCAN+rVV10", "starting_structure": "a guess, made by putting other elements into another crystal's structure, and relaxing or resizing it with learned potentials"}, "ground_state": {"method": "r²SCAN+rVV10", "program": "dft", "energy_above_hull_meV_per_atom": 40, "magnetic_order": "none"}, "notes_on_the_results": {"notes": ["By Löwdin's projections, Ag1's d orbitals hold 9.86 electrons, and dxy + dx²−y² − (dxz + dyz)/2 − dz² is 0.00, with z along the axis of Vzz; Ag2's d orbitals hold 9.85 electrons, and dxy + dx²−y² − (dxz + dyz)/2 − dz² is −0.05, with z along the axis of Vzz. These counts move charge from anions to cations, so they compare only between sites with like neighbours, and to about 0.03 electron. A positive imbalance makes Vzz more positive, but uneven p orbitals, which aren't counted, often outweigh it.", "At Te1 and Te2, a coarser mesh of k-points may change the gradient by up to a quarter, or by 0.04 × 10²¹ V/m² where it is small."]}, "run_times": {"this_property": ["r²SCAN+rVV10 single point with electric field gradients (5 atoms, 3,136 k-points): 13 s on 16 vCPUs (Intel Xeon).", "r²SCAN+rVV10 single point with electric field gradients (5 atoms, 1,536 k-points): 45 s on 4 vCPUs (Intel Xeon).", "r²SCAN+rVV10 single point (5 atoms, 720 k-points): 36 s on 4 vCPUs (Intel Xeon).", "Together these used 8.9 vCPU-minutes."]}}